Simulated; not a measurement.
{"series": "Pairs of a vacancy of Si with a defect on a site of Si in silicon, at the charge -1", "what_changes": "the partner", "about": "These values are gathered from the members' own records, and the series may have further members that aren't given here. A pair of members is compared in the methods that have both. The methods disagree on it if two put it in opposite orders, each by more than any stated margin, and it's otherwise too close to tell if one is within that margin. Signs are counted likewise. A percentage is null where the mean size is within the margin. Agreement between methods doesn't show that they're right.", "quantities": [{"quantity": "the relaxation volume with the Fermi level tied to the valence band's edge, in Å³", "methods_and_checks": ["Plane-wave PAW DFT, from supercells' stresses, with each method on its own lattice. Against measurements, and as a share of their mean size, HSE06 missed the volumes of 12 dopants in Si, Ge, GaAs and diamond by 20% on average, the pressure shifts of 16 levels in Si, Ge, GaAs and InP by 19%, and the traceless dipoles of 6 defects in Si and diamond by 26%, with every clear sign right. Most of those levels' shifts are largely the band's own. No other host was checked, and so no oxide or nitride."], "members": [{"member": "Al on a site of Si", "HSE06": -20.2, "DD-r²SCAN": -19.9, "r²SCAN": -20.7, "HSEsol": -21.7}, {"member": "As on a site of Si", "HSE06": -22.5, "DD-r²SCAN": -21.1, "r²SCAN": -20.8, "HSEsol": -23.7}, {"member": "Au on a site of Si", "HSE06": -32.9, "DD-r²SCAN": -32.1, "r²SCAN": -31.8}, {"member": "B on a site of Si", "HSE06": -21.0, "DD-r²SCAN": -20.5, "r²SCAN": -20.9}, {"member": "Bi on a site of Si", "HSE06": -1.9, "DD-r²SCAN": -1.0, "r²SCAN": -1.1}, {"member": "C on a site of Si", "HSE06": -32.6, "DD-r²SCAN": -31.5, "r²SCAN": -31.4}, {"member": "Ga on a site of Si", "HSE06": -8.2, "DD-r²SCAN": -7.6, "r²SCAN": -7.9}, {"member": "Ge on a site of Si", "note": "The search's lowest state in HSE06 had three unpaired electrons. A distorted one with a single unpaired electron was chosen by hand instead, as the likelier real state, so it needn't be HSE06's lowest.", "HSE06": -18.6, "DD-r²SCAN": -17.3, "r²SCAN": -17.1}, {"member": "In on a site of Si", "HSE06": -11.9, "DD-r²SCAN": -11.5, "r²SCAN": -11.5}, {"member": "N on a site of Si", "HSE06": -41.3, "DD-r²SCAN": -40.1, "r²SCAN": -39.8}, {"member": "S on a site of Si", "HSE06": -19.1, "DD-r²SCAN": -18.1, "r²SCAN": -18.2}, {"member": "Sb on a site of Si", "HSE06": -12.0, "DD-r²SCAN": -11.2, "r²SCAN": -10.9}, {"member": "Se on a site of Si", "HSE06": -15.1, "DD-r²SCAN": -13.8, "r²SCAN": -13.7}, {"member": "Sn on a site of Si", "HSE06": -11.6, "DD-r²SCAN": -11.0, "r²SCAN": -10.9}, {"member": "Te on a site of Si", "HSE06": -8.8, "DD-r²SCAN": -7.3, "r²SCAN": -7.1}, {"member": "Zn on a site of Si", "HSE06": -23.7, "DD-r²SCAN": -23.9, "r²SCAN": -24.2}, {"member": "a vacancy of Si", "HSE06": -27.1, "DD-r²SCAN": -25.2, "r²SCAN": -25.4}], "agreement": {"margin": 0.7, "all methods": {"on_each_member's_sign": {"agree": 17, "disagree": 0}, "on_each_pair's_order": {"agree": 127, "disagree": 0, "too_close_to_tell": 9}}, "DD-r²SCAN against HSE06": {"on_each_member's_sign": {"agree": 17, "disagree": 0}, "on_each_pair's_order": {"agree": 128, "disagree": 0, "too_close_to_tell": 8}, "mean_difference": 0.906, "mean_absolute_difference_as_percent_of_the_mean_size": 4.8, "mean_absolute_difference_in_changes_between_members_as_percent_of_their_mean_size": 5.1}, "r²SCAN against HSE06": {"on_each_member's_sign": {"agree": 17, "disagree": 0}, "on_each_pair's_order": {"agree": 127, "disagree": 0, "too_close_to_tell": 9}, "mean_difference": 0.888, "mean_absolute_difference_as_percent_of_the_mean_size": 5.2, "mean_absolute_difference_in_changes_between_members_as_percent_of_their_mean_size": 7.0}, "HSEsol against HSE06": {"on_each_member's_sign": {"agree": 2, "disagree": 0}, "on_each_pair's_order": {"agree": 1, "disagree": 0}, "mean_difference": -1.35, "mean_absolute_difference_as_percent_of_the_mean_size": 6.3, "mean_absolute_difference_in_changes_between_members_as_percent_of_their_mean_size": 13.0}}}]}